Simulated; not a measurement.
{"formula": "Ra2BiF8", "space_group": "Imm2", "property": "magnetic ground state among collinear orders", "method": {"name": "r²SCAN", "program": "dft", "known_error": "On insulators without a U in our tests, it told rightly whether a magnet has a net moment or is an antiferromagnet in 124 of 135, missed measured ordered moments by 0.4 μB on average, and gave an order to 9 of 22 that really have none."}, "notes": ["The moments are spins alone, and a site's is that within a sphere whose radius is about 0.4 of its atom's shortest bond.", "A label such as F1 counts that element's sites, in the structure's order.", "The values leave out spin–orbit coupling.", "Nearly all the compounds of Ra from which the hull is built are copies of like elements' compounds, so a missing competing phase is likelier than usual."], "caution": "Some of these results are doubtful; see the notes after them.", "values": {"magnetic_order": "antiferromagnetic", "kind_of_order_is_decided_in_this_method": true, "net_moment_μB_per_formula_unit": 0.0, "site_moments_μB": {"Bi": [0.13, -0.13], "F1": [0.08, -0.08], "F3": [0.13, -0.13]}, "list_of_orders": [{"order": "the ground state's order (spins opposed in all of the F1–F3 pairs at 2.89 Å, all of the F3–F3 pairs at 2.96 Å and 2/3 at 4.29 Å)", "energy_meV_per_magnetic_atom": -0.8}, {"order": "spins opposed in none of the F1–F3 pairs at 2.89 Å, all of the F3–F3 pairs at 2.96 Å and 2/3 at 4.29 Å", "energy_meV_per_magnetic_atom": -0.5}, {"order": "spins opposed in all of the F1–F3 pairs at 2.89 Å, none of the F3–F3 pairs at 2.96 Å and 1/3 at 4.29 Å", "energy_meV_per_magnetic_atom": -0.4}, {"order": "parallel spins", "energy_meV_per_magnetic_atom": 0}]}, "structure": {"cell": {"a": 5.725, "b": 13.393, "c": 4.696}, "sites": [["Ra", "4d", 0, 0.3192, 0], ["Bi", "2a", 0, 0, 0.1277], ["F", "4c", 0.2357, 0, 0.4795], ["F", "4d", 0, 0.2057, 0.483], ["F", "8e", 0.2586, 0.3838, 0.4986]], "relaxed_in": "r²SCAN", "starting_structure": "a guess, made by putting other elements into another crystal's structure, with its cell estimated from like compounds, by learned potentials and a fit to DFT's volumes"}, "ground_state": {"method": "r²SCAN", "program": "dft", "energy_above_hull_meV_per_atom": 12}, "notes_on_the_results": {"notes": ["By their coarse meshes of k-points, the list's energies can be several meV off.", "Spins are parallel out to 2.76 Å, and opposed in all of the F1–F3 pairs at 2.89 Å and in all of the F3–F3 pairs at 2.96 Å. Each spin is spread over several atoms or lies between them. The spin density's absolute value adds up to 1.07 μB per formula unit, and the moments within atomic spheres, without their signs, to 0.82. The state that counts as parallel spins has a net moment of 1.00 μB per formula unit.", "This is the lowest state found from ten collinear starts. The list's distances and energies, per magnetic atom, are from rougher runs with fewer k-points, on the structure relaxed from parallel spins. With the full k-points, and relaxed only where that promised a gain, this state lies 0.7 meV per magnetic atom below parallel spins. Relaxing this order promised next to no gain, so its structure is the one to which the parallel start relaxed. The list leaves out the starts that lost their opposed spins, or that were compared only on other k-points, and some higher states. The atoms that count as magnetic here are all of the Bi and 3/4 of the F.", "Where a spin is spread over several atoms, as here, the gap in r²SCAN was typically about half of HSE06's in our tests.", "By the formula's charges, its Bi has a partly filled s shell, so in the real crystal those ions may split into two valences, and have no moments. In our tests the lowest forms of BaBiO₃, SrBiO₃ and BiO₂ had two Bi sites and no moments."]}}